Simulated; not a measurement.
{"title": "Ordered monolayers of R–OH (R = dodecyl) on bare TiN(100)", "method": "Plane-wave PAW DFT in VASP 6.6.1, at 0 K with no vibrations. rev-vdW-DF2 relaxed the structures, and r²SCAN+rVV10, optB88-vdW and BEEF-vdW are single points on those. The three vdW-DFs use VASP's recommended PAW datasets at 500 eV, and r²SCAN+rVV10 harder ones at 600 eV. The single points have real-space projectors, a dipole correction and on a metal a finer mesh of k-points than the relaxations. Smearing is Gaussian, of 0.15 eV on a metal and otherwise 0.03, and energies are extrapolated to none. At each density, rigid molecules with extended chains were packed from random starts, the learned potential PET-MAD-S with D3 relaxed and varied the best of those, and DFT relaxed the lowest few. The free molecule is the lowest of up to four conformers, with its chain extended.", "known_errors": "This kind of calculation missed our marks against measured monolayers, each of which was compared at its measured density, or else at the one with the lowest energy per molecule. For 33 layers the change of work function was off by 0.5 to 0.6 eV (69 to 87%, by the functional), mostly too negative, which is about as poor as guessing one value. Only 8 of those were measured from a clean face, and there rev-vdW-DF2 was off by 0.4 eV (56%). The tilts of 22 were off by 23° (109%), mostly too large. The thicknesses of 13 were off by 18%, and the densities of 18 by 19%, both mostly too small. The energies are unchecked. A second, harder search of 55 random layers found a packing over 0.1 eV lower for 3 of them, by up to 0.3 eV (16%). It moved their changes of work function, which depend strongly on the packing, by about 0.14 eV (12%) on average, and by up to 1.6 eV. Finer k-points moved 16 layers' energies by at most 0.02 eV (0.3% on average). The layer is a perfect crystal with at most three molecules in its cell, on a flat face. So small a cell can space the heads unevenly, which overstates a layer's crowding. A real layer has disordered chains, domains and pinholes, and may rebuild the face, as thiolates do on Cu, Ag and Au by binding adatoms. The search started from the stated form of the head, with acidic protons free to move, so another form may be lower. No barrier to forming the layer, or to its falling apart, was calculated. The energies leave out the entropy that a gas loses on binding, and any solvent, so they don't by themselves say which density forms. ", "face": {"name": "bare TiN(100)", "made": "The slab was cut from the bulk crystal, with 4 atomic layers. The lowest 2 are held at the bulk's places. It keeps the lattice constants of r²SCAN+rVV10, and was relaxed again in each layer's own cell."}, "molecule": {"formula": "C₁₂H₂₆O", "smiles": "OCCCCCCCCCCCC", "R": "dodecyl"}, "equation": "R–OH → RO* + ½ H₂", "notation": "* marks what is on the face, and a negative energy is downhill from the clean face and the gas. A tilt is from the face's normal, and the thickness runs from the clean face's highest atom to each molecule's highest, both other than H, and is averaged over the cell's molecules. The change of work function is that of the vacuum level over the face, against that under the slab.", "layers": [{"molecules_per_nm²": 4.48, "area_per_molecule_Å²": 22.3, "molecules_in_the_cell": 2, "k_points": "4×10", "energy_of_the_equation_per_molecule_eV": {"rev-vdW-DF2": -2.23, "r²SCAN+rVV10": -2.42, "optB88-vdW": -2.77, "BEEF-vdW": -1.95}, "energy_per_area_in_rev-vdW-DF2_eV_per_nm²": -10.0, "change_of_work_function_eV": {"rev-vdW-DF2": 0.09, "r²SCAN+rVV10": 0.3, "optB88-vdW": 0.14, "BEEF-vdW": 0.23}, "work_function_of_the_clean_slab_eV": {"rev-vdW-DF2": 3.19, "r²SCAN+rVV10": 2.78, "optB88-vdW": 3.19, "BEEF-vdW": 3.14}, "tilt_of_each_tail_degrees": [37, 38], "thickness_Å": 13.8, "gauche_bonds_within_the_cell's_tails": 0, "each_molecule's_bonds_to_the_face_Å": ["O–Ti 1.83", "O–Ti 1.83"], "packings_relaxed_with_the_potential": 80, "DFT's_other_packings_above_it_eV_per_molecule": [0.05, 0.1]}, {"molecules_per_nm²": 3.74, "area_per_molecule_Å²": 26.8, "molecules_in_the_cell": 1, "k_points": "7×10", "energy_of_the_equation_per_molecule_eV": {"rev-vdW-DF2": -2.23, "r²SCAN+rVV10": -2.45, "optB88-vdW": -2.77, "BEEF-vdW": -1.9}, "energy_per_area_in_rev-vdW-DF2_eV_per_nm²": -8.3, "change_of_work_function_eV": {"rev-vdW-DF2": -0.01, "r²SCAN+rVV10": 0.16, "optB88-vdW": 0.03, "BEEF-vdW": 0.11}, "work_function_of_the_clean_slab_eV": {"rev-vdW-DF2": 3.2, "r²SCAN+rVV10": 2.8, "optB88-vdW": 3.2, "BEEF-vdW": 3.15}, "tilt_of_each_tail_degrees": [49], "thickness_Å": 11.6, "gauche_bonds_within_the_cell's_tails": 0, "each_molecule's_bonds_to_the_face_Å": ["O–Ti 1.84"], "packings_relaxed_with_the_potential": 58, "DFT's_other_packings_above_it_eV_per_molecule": [0.04, 0.05]}, {"molecules_per_nm²": 3.2, "area_per_molecule_Å²": 31.2, "molecules_in_the_cell": 2, "k_points": "5×6", "energy_of_the_equation_per_molecule_eV": {"rev-vdW-DF2": -2.23, "r²SCAN+rVV10": -2.46, "optB88-vdW": -2.76, "BEEF-vdW": -1.87}, "energy_per_area_in_rev-vdW-DF2_eV_per_nm²": -7.1, "change_of_work_function_eV": {"rev-vdW-DF2": 0.08, "r²SCAN+rVV10": 0.25, "optB88-vdW": 0.12, "BEEF-vdW": 0.2}, "work_function_of_the_clean_slab_eV": {"rev-vdW-DF2": 3.18, "r²SCAN+rVV10": 2.79, "optB88-vdW": 3.19, "BEEF-vdW": 3.14}, "tilt_of_each_tail_degrees": [57, 57], "thickness_Å": 10.2, "gauche_bonds_within_the_cell's_tails": 0, "each_molecule's_bonds_to_the_face_Å": ["O–Ti 1.86", "O–Ti 1.84"], "packings_relaxed_with_the_potential": 80, "DFT's_other_packings_above_it_eV_per_molecule": [0.05, 0.07]}], "between_the_densities": {"molecules_per_nm²_with_the_lowest_energy_per_molecule": {"rev-vdW-DF2": 3.74, "r²SCAN+rVV10": 3.2, "optB88-vdW": 3.74, "BEEF-vdW": 4.48}, "one_density_is_within_0.05_eV_of_the_lowest_in_every_method": true, "energy_of_each_added_molecule_eV": {"from 3.20 to 3.74 per nm²": {"rev-vdW-DF2": -2.2, "r²SCAN+rVV10": -2.3, "optB88-vdW": -2.8, "BEEF-vdW": -2.1}, "from 3.74 to 4.48 per nm²": {"rev-vdW-DF2": -2.2, "r²SCAN+rVV10": -2.3, "optB88-vdW": -2.8, "BEEF-vdW": -2.2}}, "note": "An added molecule's energy is a small difference between two layers, which magnifies their errors several times."}, "structure_of_one_layer": {"molecules_per_nm²": 4.48, "cell_Å": [[-0.0, 10.77, 0.0], [-4.142, -0.828, 0.0], [0.0, 0.0, 42.0]], "atoms_Å": ["Ti -0.41 2.07 1.00 held", "N -2.49 1.66 1.00 held", "Ti -2.49 1.66 3.11 held", "N -0.41 2.07 3.11 held", "Ti -0.41 2.07 5.23", "N -2.48 1.65 5.27", "Ti -2.48 1.67 7.60", "N -2.90 3.74 7.34", "Ti -2.90 3.73 1.00 held", "N -0.83 4.14 1.00 held", "Ti -0.83 4.14 3.11 held", "N -2.90 3.73 3.11 held", "Ti -2.89 3.69 5.22", "N -0.83 4.15 5.24", "Ti -0.82 4.14 7.22", "N -1.24 6.20 7.34", "Ti -3.73 7.87 1.00 held", "N -1.66 8.28 1.00 held", "Ti -1.66 8.28 3.11 held", "N -3.73 7.87 3.11 held", "Ti -3.73 7.87 5.23", "N -1.66 8.29 5.27", "Ti -1.65 8.28 7.58", "N -2.07 -0.41 7.33", "Ti -2.07 -0.41 1.00 held", "N 0.00 0.00 1.00 held", "Ti 0.00 0.00 3.11 held", "N -2.07 -0.41 3.11 held", "Ti -2.07 -0.41 5.23", "N 0.00 0.00 5.24", "Ti 0.00 0.00 7.23", "N -0.41 2.07 7.35", "Ti -1.24 6.21 1.00 held", "N -3.31 5.80 1.00 held", "Ti -3.31 5.80 3.11 held", "N -1.24 6.21 3.11 held", "Ti -1.25 6.25 5.22", "N -3.31 5.79 5.24", "Ti -3.32 5.80 7.22", "N -3.73 7.87 7.34", "O 1.56 2.54 9.42", "C 0.70 2.49 10.53", "C 0.12 3.85 10.92", "C -0.47 3.76 12.33", "C -1.11 5.04 12.87", "C -1.48 4.90 14.35", "C -2.19 6.12 14.94", "C -2.46 5.99 16.44", "C -3.21 7.18 17.04", "C -3.46 7.04 18.54", "C -4.20 8.23 19.14", "C -4.46 8.09 20.65", "C -5.19 9.29 21.24", "H 1.26 2.09 11.39", "H -0.14 1.79 10.32", "H -0.66 4.16 10.19", "H 0.92 4.62 10.88", "H 0.35 3.46 13.02", "H -1.21 2.94 12.37", "H -0.42 5.89 12.74", "H -2.01 5.28 12.28", "H -0.56 4.70 14.93", "H -2.13 4.01 14.48", "H -3.15 6.29 14.40", "H -1.58 7.03 14.76", "H -3.05 5.06 16.62", "H -1.50 5.85 16.97", "H -2.64 8.11 16.84", "H -4.18 7.30 16.51", "H -2.49 6.91 19.06", "H -4.03 6.11 18.73", "H -5.17 8.36 18.62", "H -3.63 9.16 18.95", "H -5.04 7.17 20.83", "H -3.49 7.95 21.17", "H -4.61 10.22 21.10", "H -5.38 9.16 22.32", "H -6.17 9.43 20.75", "O -1.74 8.19 9.40", "C -2.58 7.75 10.44", "C -3.35 8.92 11.04", "C -3.99 8.60 12.39", "C -4.63 9.83 13.04", "C -5.24 9.56 14.41", "C -5.84 10.81 15.05", "C -6.41 10.57 16.45", "C -7.00 11.83 17.09", "C -7.55 11.59 18.49", "C -8.13 12.85 19.14", "C -8.65 12.61 20.56", "C -9.23 13.87 21.21", "H -1.96 7.27 11.22", "H -3.30 6.98 10.06", "H -4.13 9.25 10.32", "H -2.64 9.76 11.15", "H -3.21 8.20 13.07", "H -4.74 7.80 12.28", "H -3.87 10.63 13.13", "H -5.41 10.24 12.36", "H -4.46 9.15 15.08", "H -6.02 8.78 14.33", "H -6.63 11.22 14.39", "H -5.06 11.60 15.10", "H -7.20 9.79 16.39", "H -5.62 10.16 17.10", "H -6.22 12.62 17.13", "H -7.80 12.24 16.44", "H -6.74 11.19 19.13", "H -8.33 10.81 18.45", "H -8.95 13.25 18.52", "H -7.35 13.64 19.16", "H -9.42 11.82 20.54", "H -7.82 12.22 21.19", "H -8.47 14.67 21.28", "H -9.61 13.67 22.22", "H -10.06 14.27 20.61"]}, "run_times": ["rev-vdW-DF2 relaxation of a molecule in VASP, with the learned potential PET-MAD-S choosing the steps, 2 runs (39 atoms): 307 to 348 s each on 32 vCPUs (AMD EPYC).", "single points of a molecule in VASP, in rev-vdW-DF2, optB88-vdW, BEEF-vdW (39 atoms): 486 s on 32 vCPUs (AMD EPYC).", "single points of a molecule in VASP, in r²SCAN+rVV10 (39 atoms): 448 s on 32 vCPUs (AMD EPYC).", "rev-vdW-DF2 relaxation of a molecule in VASP, with the learned potential PET-MAD-S choosing the steps (2 atoms): 160 s on 8 vCPUs (AMD EPYC).", "single points of a molecule in VASP, in rev-vdW-DF2, optB88-vdW, BEEF-vdW (2 atoms): 206 s on 8 vCPUs (AMD EPYC).", "single points of a molecule in VASP, in r²SCAN+rVV10 (2 atoms): 183 s on 8 vCPUs (AMD EPYC).", "search over packings with the learned potential PET-MAD-S and D3, 2 runs (116 to 132 atoms): 588 to 618 s each on 32 vCPUs (AMD EPYC).", "rev-vdW-DF2 relaxation in VASP, with the learned potential PET-MAD-S choosing the steps, 12 runs (56 to 132 atoms): 815 to 15,607 s each on 32 vCPUs (AMD EPYC, Intel Xeon).", "rev-vdW-DF2 relaxation in VASP, with the learned potential PET-MAD-S choosing the steps, 5 runs (24 to 40 atoms): 1,308 to 7,498 s each on 16 vCPUs (AMD EPYC, Intel Xeon).", "single points in VASP, in rev-vdW-DF2, optB88-vdW, BEEF-vdW, 5 runs (56 to 132 atoms): 2,089 to 5,593 s each on 32 vCPUs (AMD EPYC, Intel Xeon).", "single points in VASP, in rev-vdW-DF2, optB88-vdW, BEEF-vdW, 3 runs (24 to 40 atoms): 1,987 to 7,409 s each on 16 vCPUs (AMD EPYC).", "single points in VASP, in r²SCAN+rVV10, 6 runs (24 to 132 atoms): 3,061 to 16,886 s each on 32 vCPUs (AMD EPYC).", "single points in VASP, in rev-vdW-DF2, with spin, 3 runs (62 to 132 atoms): 668 to 2,262 s each on 32 vCPUs (AMD EPYC, Intel Xeon).", "search over packings with the learned potential PET-MAD-S and D3 (62 atoms): 234 s on 16 vCPUs (AMD EPYC)."]}